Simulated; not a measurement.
{"formula": "LuUCu4Si4", "space_group": "P4/mmm", "property": "Bader charges", "method": {"name": "r²SCAN, with Bader's analysis of the density", "program": "our DFT code", "known_error": "In our tests on over 100 crystals, our DFT code's and VASP's mean charges of an element differed by 0.01 e in the median, and by about 0.3 e at most, in perchlorates, where our DFT code's match a calculation with all the electrons."}, "notes": ["A Bader charge is not an oxidation state: in a salt it's usually smaller, and in an alloy it also counts how the atoms share the space.", "Our own script averages the atoms' charges, and gives any maximum of the density on a bond between two like atoms of a non-metal or metalloid to those atoms.", "Electrons between the atoms, as in an electride, count as an atom's unless the density has a maximum there.", "The values leave out spin–orbit coupling.", "The remaining notes are on the crystal's structure and ground state.", "A partly filled 5f shell has several states in r²SCAN, and a calculation can end in one that is up to 0.1 eV per atom above the lowest, with another gap and another ranking of the magnetic orders. In our tests, r²SCAN's volumes for metals with moments on uranium ran from 4% too small to 7% too large.", "DFT can miss strong correlation in the 5f bands of uranium, so the real states at the Fermi level may be quite different.", "r²SCAN can give a metal moments that are too large, or that the real one lacks, and can choose the wrong order."], "caution": "The crystal's structure or ground state is in some doubt; see the notes after the results.", "values": {"mean_charges_e": {"Lu": 1.7, "U": 1.49, "Cu": -0.31, "Si": -0.49}, "mean_basin_volumes_Å3": {"Lu": 14.4, "U": 20.2, "Cu": 13.5, "Si": 16.4}}, "structure": {"cell": {"a": 3.938, "c": 9.945}, "sites": [["Lu", "1a", 0, 0, 0], ["U", "1d", 0.5, 0.5, 0.5], ["Cu", "4i", 0, 0.5, 0.2447], ["Si", "2g", 0, 0, 0.381], ["Si", "2h", 0.5, 0.5, 0.1169]], "relaxed_in": "r²SCAN", "starting_structure": "a guess, made by putting other elements into another crystal's structure, and relaxing or resizing it with learned potentials"}, "ground_state": {"method": "r²SCAN", "program": "our DFT code", "energy_above_hull_meV_per_atom": 0, "magnetic_order": "antiferromagnetic", "kind_of_order_is_decided_in_this_method": false}, "notes_on_the_results": {"notes": ["The remaining notes are on the crystal's structure and ground state.", "The ground state's moments on uranium are the spins alone, without the orbital moments that spin–orbit coupling brings. The real moments on uranium, and their order, may be quite different, and in many such metals they vanish.", "The magnetic order is undecided, since the lowest states are too close to rank with confidence."]}, "run_times": {"this_property": ["Our DFT code, r²SCAN single point with Bader charges (20 atoms, 400 k-points, spin-polarised): 44 s on 16 vCPUs (AMD EPYC)."]}}